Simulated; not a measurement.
{"formula": "In5GaS6", "space_group": "P2_1/m", "property": "elastic stiffness", "method": {"name": "r²SCAN, from the stresses under small strains with the atoms relaxed, at 0 K", "program": "dft", "known_error": "In our tests of r²SCAN on semiconductors and insulators without moments, the bulk modulus was typically 6% from the measured one (167 crystals), and the shear modulus 4%, mostly too high (57)."}, "notes": ["The remaining notes are on the crystal's structure and ground state.", "The gap in r²SCAN is typically 20 to 30% too narrow, by our tests."], "caution": "Some of these results are doubtful; see the notes after them.", "values": {"bulk_modulus_GPa": null, "shear_modulus_GPa": null, "young_modulus_GPa": null, "poisson_ratio": null, "elastically_stable": null, "elastic_constants_GPa": null, "density_g_per_cm3": 4.61}, "structure": {"cell": {"a": 8.831, "b": 3.923, "c": 17.421, "beta": 93.78}, "sites": [["In", "2e", 0.0364, 0.25, 0.1251], ["In", "2e", 0.1116, 0.25, 0.6182], ["In", "2e", 0.3124, 0.25, 0.5005], ["In", "2e", 0.657, 0.25, 0.9514], ["In", "2e", 0.7582, 0.25, 0.1863], ["Ga", "2e", 0.3311, 0.25, 0.2907], ["S", "2e", 0.0588, 0.25, 0.3646], ["S", "2e", 0.1649, 0.25, 1.0007], ["S", "2e", 0.3124, 0.25, 0.7326], ["S", "2e", 0.5342, 0.25, 0.087], ["S", "2e", 0.5965, 0.25, 0.5762], ["S", "2e", 0.7945, 0.25, 0.8212]], "relaxed_in": "r²SCAN", "starting_structure": "a guess, made by putting other elements into another crystal's structure, and relaxing or resizing it with learned potentials"}, "ground_state": {"method": "r²SCAN", "program": "dft", "energy_above_hull_meV_per_atom": 79, "magnetic_order": "none"}, "notes_on_the_results": {"notes": ["A strain of about 1% moves atoms by up to 0.88 Å, too far for the stresses to be taken as linear in it, so there are no reliable elastic constants. The crystal is very soft along that motion, or unstable. Atoms of the site Ga move furthest, one of them roughly along [1−20], under the strain ε₅ = −1.5%, ε₆ = +1.5% (x along a and y in the plane of a and b).", "A linear fit to the stresses all the same gives, in GPa, C₁₁ = 61.5, C₁₂ = 19.0, C₁₃ = 10.9, C₂₂ = 81.1, C₂₃ = 17.4, C₃₃ = 41.9, C₄₄ = 19.3, C₅₅ = 3.4, C₆₆ = 13.0, C₁₅ = −0.6, C₂₅ = 3.0, C₃₅ = −9.2, C₄₆ = −5.6 (atoms relaxed under strains of about 1%, x along a and y in the plane of a and b). Hill's mean of those gives a bulk modulus of 22.9 GPa and a shear modulus of 9.7 GPa. These numbers may be far off, and don't count as results."]}, "run_times": {"this_property": ["r²SCAN relaxation in a fixed cell for the elastic constants, 8 runs (24 atoms, 36 k-points): from 21 s (6 steps) to 1.8 min (14 steps) on 16 vCPUs, summing to 7.4 min."]}}